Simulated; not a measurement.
{"formula": "RbHPo", "space_group": "Amm2", "property": "Bader charges", "method": {"name": "r²SCAN+rVV10, with Bader's analysis of the density", "program": "our DFT code", "known_error": "In our tests on over 100 crystals, our DFT code's and VASP's mean charges of an element differed by 0.01 e in the median, and by about 0.3 e at most, in perchlorates, where our DFT code's match a calculation with all the electrons."}, "notes": ["A Bader charge is not an oxidation state: in a salt it's usually smaller, and in an alloy it also counts how the atoms share the space.", "Our own script averages the atoms' charges, and gives any maximum of the density on a bond between two like atoms of a non-metal or metalloid to those atoms.", "Electrons between the atoms, as in an electride, count as an atom's unless the density has a maximum there.", "The values leave out spin–orbit coupling.", "The remaining notes are on the crystal's structure and ground state.", "Rough estimates, from structures that learned potentials relaxed, put some other structures of this formula higher, and DFT didn't calculate them.", "Nearly all the compounds of Po from which the hull is built are copies of like elements' compounds, so a missing competing phase is likelier than usual."], "structure": {"cell": {"a": 6.46, "b": 6.028, "c": 10.148}, "sites": [["Rb", "2a", 0, 0, 0], ["Rb", "2b", 0.5, 0, 0.3244], ["H", "4d", 0, 0.0625, 0.3002], ["Po", "4c", 0.2498, 0, 0.6619]], "relaxed_in": "r²SCAN+rVV10", "starting_structure": "a guess, made by putting other elements into another crystal's structure, with its cell estimated from like compounds, by learned potentials and a fit to DFT's volumes"}, "values": {"mean_charges_e": {"Rb": 0.78, "H": -0.03, "Po": -0.74}, "mean_basin_volumes_Å3": {"Rb": 31.1, "H": 8.7, "Po": 56.1}}, "ground_state": {"method": "r²SCAN+rVV10", "program": "our DFT code", "energy_above_hull_meV_per_atom": 16, "magnetic_order": "none"}, "notes_on_the_results": {"notes": ["The basins leave out 3% of the cell, where the density is under 0.001 electrons per bohr³."]}, "run_times": {"this_property": ["Our DFT code, r²SCAN+rVV10 single point with Bader charges (6 atoms, 480 k-points): 51 s on 4 vCPUs (Intel Xeon)."]}}